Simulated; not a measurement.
{"series": "Clusters of 6 atoms on bare monoclinic WO₃(001)", "what_changes": "the metal", "about": "These values are gathered from the members' own records, and the series may have further members that aren't given here. A pair of members is compared in the methods that have both. The methods disagree on it if two put it in opposite orders, each by more than any stated margin, and it's otherwise too close to tell if one is within that margin. Signs are counted likewise. A percentage is null where the mean size is within the margin. Agreement between methods doesn't show that they're right.", "quantities": [{"quantity": "heaped less flat, for the whole cluster (positive if flat is lower), in eV", "methods_and_checks": ["Slab DFT in our DFT code, on the lowest flat and heaped clusters that a search with learned potentials and DFT found. Each semilocal method relaxed those, and any hybrid's or VASP's values are single points. A positive binding is a gain. One that breaks or much stretches a bond of the slab counts as reacted, and is used only where no other was found, or where most clusters react. A cluster is heaped if an atom sits on top of others, or stands over 1.2 Å above one and clearly further from the slab, so an upright one counts. Any other is called flat, and can be tilted, puckered or even three-dimensional. Either may be a saddle. This method missed our own marks against measurements. In r²SCAN+rVV10, dimers' binding on metals had a median error of 47% (0.09 eV; always guessing the measured median gives 34%), too strong in 6 of 14, with the right sign in 10 of 11 changes over 0.1 eV. Lone atoms' binding, nearly all on metals, had a median error of 26% (0.53 eV; always guessing the measured median gives 15%), too strong in 21 of 26, with the right sign in 48 of 62 changes over 0.1 eV. Whether the flat cluster of six is the lower gave the observed wetting in 50 of 59 pairs, and wrongly said 'wets' in 9 and 'does not wet' in 0, while guessing that metals alone are wetted gets 50. No nitride, silica or passivated face was among these. The search can miss a form's lowest cluster, and the slab, its mesh or a sheet's cell can be too small. A search of twice the effort from another seed, on 25 random pairs whose surface mostly stays intact, ended over 0.1 eV lower for 8 of 129 structures and as much higher for 1 (by at most 1.2 eV, or 11% of that one's binding against free atoms). It found 6 forms that the first hadn't, and missed 3. With a denser mesh (and a metal one layer thicker) or a wider sheet, the binding per atom of 12 clusters of four against free atoms moved by at most 0.09 eV (2%). Heaped less flat moved by at most 0.11 eV (10% of its mean size), but for one case whose new search missed the lowest heap, by 2.0 eV."], "members": [{"member": "Co", "note": "Its flat form's atoms differ in height by 1.5 Å, so that form isn't a level layer. Its own record lists doubts.", "r²SCAN+rVV10": -0.11, "PBEsol": -0.7, "rev-vdW-DF2": -0.89, "HSE06+D3(BJ)": 0.31}, {"member": "Cu", "note": "Its flat form's atoms differ in height by 0.8 Å, so that form isn't a level layer. Its own record lists doubts.", "r²SCAN+rVV10": -0.71, "PBEsol": -0.87, "rev-vdW-DF2": -0.68, "HSE06+D3(BJ)": -0.85}, {"member": "Ir", "note": "Its own record lists doubts.", "r²SCAN+rVV10": -2.11, "PBEsol": -2.38, "rev-vdW-DF2": -2.25, "HSE06+D3(BJ)": -2.35}, {"member": "Mo", "note": "Its flat form's atoms differ in height by 0.8 Å, so that form isn't a level layer. Its own record lists doubts.", "r²SCAN+rVV10": -1.4, "PBEsol": -1.64, "rev-vdW-DF2": -1.74, "HSE06+D3(BJ)": -1.39}, {"member": "Rh", "note": "Its flat form's atoms differ in height by 1.5 Å, so that form isn't a level layer. Its own record lists doubts.", "r²SCAN+rVV10": -2.31, "PBEsol": -2.03, "rev-vdW-DF2": -2.09, "HSE06+D3(BJ)": -2.3}, {"member": "Ru", "note": "Its flat form's atoms differ in height by 1.6 Å, so that form isn't a level layer. Its own record lists doubts.", "r²SCAN+rVV10": -3.02, "PBEsol": -3.18, "rev-vdW-DF2": -3.11, "HSE06+D3(BJ)": -2.54}, {"member": "W", "note": "Its flat form's atoms differ in height by 1.6 Å, so that form isn't a level layer. Its own record lists doubts.", "r²SCAN+rVV10": -2.38, "PBEsol": -2.2, "rev-vdW-DF2": -2.43, "HSE06+D3(BJ)": -2.44}], "agreement": {"margin": 0.05, "all methods": {"on_each_member's_sign": {"agree": 6, "disagree": 1}, "on_each_pair's_order": {"agree": 18, "disagree": 3}}, "PBEsol against r²SCAN+rVV10": {"on_each_member's_sign": {"agree": 7, "disagree": 0}, "on_each_pair's_order": {"agree": 19, "disagree": 2}, "mean_difference": -0.137, "mean_absolute_difference_as_percent_of_the_mean_size": 15.6, "mean_absolute_difference_in_changes_between_members_as_percent_of_their_mean_size": 27.7}, "rev-vdW-DF2 against r²SCAN+rVV10": {"on_each_member's_sign": {"agree": 7, "disagree": 0}, "on_each_pair's_order": {"agree": 19, "disagree": 2}, "mean_difference": -0.164, "mean_absolute_difference_as_percent_of_the_mean_size": 13.7, "mean_absolute_difference_in_changes_between_members_as_percent_of_their_mean_size": 29.5}, "HSE06+D3(BJ) against r²SCAN+rVV10": {"on_each_member's_sign": {"agree": 6, "disagree": 1}, "on_each_pair's_order": {"agree": 20, "disagree": 0, "too_close_to_tell": 1}, "mean_difference": 0.0686, "mean_absolute_difference_as_percent_of_the_mean_size": 11.3, "mean_absolute_difference_in_changes_between_members_as_percent_of_their_mean_size": 25.8}}}, {"quantity": "binding per atom, against lone adatoms, in eV", "methods_and_checks": ["Slab DFT in our DFT code, on the lowest flat and heaped clusters that a search with learned potentials and DFT found. Each semilocal method relaxed those, and any hybrid's or VASP's values are single points. A positive binding is a gain. One that breaks or much stretches a bond of the slab counts as reacted, and is used only where no other was found, or where most clusters react. A cluster is heaped if an atom sits on top of others, or stands over 1.2 Å above one and clearly further from the slab, so an upright one counts. Any other is called flat, and can be tilted, puckered or even three-dimensional. Either may be a saddle. This method missed our own marks against measurements. In r²SCAN+rVV10, dimers' binding on metals had a median error of 47% (0.09 eV; always guessing the measured median gives 34%), too strong in 6 of 14, with the right sign in 10 of 11 changes over 0.1 eV. Lone atoms' binding, nearly all on metals, had a median error of 26% (0.53 eV; always guessing the measured median gives 15%), too strong in 21 of 26, with the right sign in 48 of 62 changes over 0.1 eV. Whether the flat cluster of six is the lower gave the observed wetting in 50 of 59 pairs, and wrongly said 'wets' in 9 and 'does not wet' in 0, while guessing that metals alone are wetted gets 50. No nitride, silica or passivated face was among these. The search can miss a form's lowest cluster, and the slab, its mesh or a sheet's cell can be too small. A search of twice the effort from another seed, on 25 random pairs whose surface mostly stays intact, ended over 0.1 eV lower for 8 of 129 structures and as much higher for 1 (by at most 1.2 eV, or 11% of that one's binding against free atoms). It found 6 forms that the first hadn't, and missed 3. With a denser mesh (and a metal one layer thicker) or a wider sheet, the binding per atom of 12 clusters of four against free atoms moved by at most 0.09 eV (2%). Heaped less flat moved by at most 0.11 eV (10% of its mean size), but for one case whose new search missed the lowest heap, by 2.0 eV."], "members": [{"member": "Co", "note": "In r²SCAN+rVV10 the lone adatom has sunk into the surface, while 2 of the 6 atoms of the cluster that the energies use lie over 1.5 Å higher. So its bindings against lone adatoms include the cost of bringing those up, and don't say how atoms bind when they meet on top of the surface. Its flat form's atoms differ in height by 1.5 Å, so that form isn't a level layer. Its own record lists doubts.", "r²SCAN+rVV10": -0.65, "PBEsol": -0.08, "rev-vdW-DF2": 0.05, "HSE06+D3(BJ)": -0.97}, {"member": "Cu", "note": "Its flat form's atoms differ in height by 0.8 Å, so that form isn't a level layer. Its own record lists doubts.", "r²SCAN+rVV10": -0.3, "PBEsol": -0.36, "rev-vdW-DF2": -0.35, "HSE06+D3(BJ)": -0.12}, {"member": "Ir", "note": "Its own record lists doubts.", "r²SCAN+rVV10": 1.37, "PBEsol": 1.3, "rev-vdW-DF2": 1.41, "HSE06+D3(BJ)": 1.52}, {"member": "Mo", "note": "In r²SCAN+rVV10 the lone adatom has sunk into the surface, while 3 of the 6 atoms of the cluster that the energies use lie over 1.5 Å higher. So its bindings against lone adatoms include the cost of bringing those up, and don't say how atoms bind when they meet on top of the surface. Its flat form's atoms differ in height by 0.8 Å, so that form isn't a level layer. Its own record lists doubts.", "r²SCAN+rVV10": -0.34, "PBEsol": -0.43, "rev-vdW-DF2": -0.14, "HSE06+D3(BJ)": 0.02}, {"member": "Rh", "note": "Its flat form's atoms differ in height by 1.5 Å, so that form isn't a level layer. Its own record lists doubts.", "r²SCAN+rVV10": 0.49, "PBEsol": 0.86, "rev-vdW-DF2": 0.91, "HSE06+D3(BJ)": 0.44}, {"member": "Ru", "note": "Its flat form's atoms differ in height by 1.6 Å, so that form isn't a level layer. Its own record lists doubts.", "r²SCAN+rVV10": 1.0, "PBEsol": 1.32, "rev-vdW-DF2": 1.56, "HSE06+D3(BJ)": 0.82}, {"member": "W", "note": "In r²SCAN+rVV10 the lone adatom has sunk into the surface, while 5 of the 6 atoms of the cluster that the energies use lie over 1.5 Å higher. So its bindings against lone adatoms include the cost of bringing those up, and don't say how atoms bind when they meet on top of the surface. Its flat form's atoms differ in height by 1.6 Å, so that form isn't a level layer. Its own record lists doubts.", "r²SCAN+rVV10": -0.42, "PBEsol": -0.5, "rev-vdW-DF2": -0.17, "HSE06+D3(BJ)": -0.06}], "agreement": {"margin": 0.04, "all methods": {"on_each_member's_sign": {"agree": 5, "disagree": 1, "too_close_to_tell": 1}, "on_each_pair's_order": {"agree": 14, "disagree": 6, "too_close_to_tell": 1}}, "PBEsol against r²SCAN+rVV10": {"on_each_member's_sign": {"agree": 7, "disagree": 0}, "on_each_pair's_order": {"agree": 16, "disagree": 3, "too_close_to_tell": 2}, "mean_difference": 0.137, "mean_absolute_difference_as_percent_of_the_mean_size": 34.1, "mean_absolute_difference_in_changes_between_members_as_percent_of_their_mean_size": 33.6}, "rev-vdW-DF2 against r²SCAN+rVV10": {"on_each_member's_sign": {"agree": 6, "disagree": 1}, "on_each_pair's_order": {"agree": 14, "disagree": 5, "too_close_to_tell": 2}, "mean_difference": 0.303, "mean_absolute_difference_as_percent_of_the_mean_size": 48.6, "mean_absolute_difference_in_changes_between_members_as_percent_of_their_mean_size": 36.1}, "HSE06+D3(BJ) against r²SCAN+rVV10": {"on_each_member's_sign": {"agree": 6, "disagree": 0, "too_close_to_tell": 1}, "on_each_pair's_order": {"agree": 19, "disagree": 1, "too_close_to_tell": 1}, "mean_difference": 0.0714, "mean_absolute_difference_as_percent_of_the_mean_size": 35.0, "mean_absolute_difference_in_changes_between_members_as_percent_of_their_mean_size": 34.4}}}, {"quantity": "energy per atom over the bulk metal, in eV", "methods_and_checks": ["Slab DFT in our DFT code, on the lowest flat and heaped clusters that a search with learned potentials and DFT found. Each semilocal method relaxed those, and any hybrid's or VASP's values are single points. A positive binding is a gain. One that breaks or much stretches a bond of the slab counts as reacted, and is used only where no other was found, or where most clusters react. A cluster is heaped if an atom sits on top of others, or stands over 1.2 Å above one and clearly further from the slab, so an upright one counts. Any other is called flat, and can be tilted, puckered or even three-dimensional. Either may be a saddle. This method missed our own marks against measurements. In r²SCAN+rVV10, dimers' binding on metals had a median error of 47% (0.09 eV; always guessing the measured median gives 34%), too strong in 6 of 14, with the right sign in 10 of 11 changes over 0.1 eV. Lone atoms' binding, nearly all on metals, had a median error of 26% (0.53 eV; always guessing the measured median gives 15%), too strong in 21 of 26, with the right sign in 48 of 62 changes over 0.1 eV. Whether the flat cluster of six is the lower gave the observed wetting in 50 of 59 pairs, and wrongly said 'wets' in 9 and 'does not wet' in 0, while guessing that metals alone are wetted gets 50. No nitride, silica or passivated face was among these. The search can miss a form's lowest cluster, and the slab, its mesh or a sheet's cell can be too small. A search of twice the effort from another seed, on 25 random pairs whose surface mostly stays intact, ended over 0.1 eV lower for 8 of 129 structures and as much higher for 1 (by at most 1.2 eV, or 11% of that one's binding against free atoms). It found 6 forms that the first hadn't, and missed 3. With a denser mesh (and a metal one layer thicker) or a wider sheet, the binding per atom of 12 clusters of four against free atoms moved by at most 0.09 eV (2%). Heaped less flat moved by at most 0.11 eV (10% of its mean size), but for one case whose new search missed the lowest heap, by 2.0 eV."], "members": [{"member": "Co", "note": "Its flat form's atoms differ in height by 1.5 Å, so that form isn't a level layer. Its own record lists doubts.", "r²SCAN+rVV10": 1.32, "PBEsol": 1.46, "rev-vdW-DF2": 1.41}, {"member": "Cu", "note": "Its flat form's atoms differ in height by 0.8 Å, so that form isn't a level layer. Its own record lists doubts.", "r²SCAN+rVV10": 0.94, "PBEsol": 0.9, "rev-vdW-DF2": 0.81}, {"member": "Ir", "note": "Its own record lists doubts.", "r²SCAN+rVV10": 2.39, "PBEsol": 2.33, "rev-vdW-DF2": 2.25}, {"member": "Mo", "note": "Its flat form's atoms differ in height by 0.8 Å, so that form isn't a level layer. Its own record lists doubts.", "r²SCAN+rVV10": 1.75, "PBEsol": 1.64, "rev-vdW-DF2": 1.65}, {"member": "Rh", "note": "Its flat form's atoms differ in height by 1.5 Å, so that form isn't a level layer. Its own record lists doubts.", "r²SCAN+rVV10": 1.81, "PBEsol": 1.89, "rev-vdW-DF2": 1.82}, {"member": "Ru", "note": "Its flat form's atoms differ in height by 1.6 Å, so that form isn't a level layer. Its own record lists doubts.", "r²SCAN+rVV10": 2.07, "PBEsol": 2.06, "rev-vdW-DF2": 2.0}, {"member": "W", "note": "Its flat form's atoms differ in height by 1.6 Å, so that form isn't a level layer. Its own record lists doubts.", "r²SCAN+rVV10": 2.25, "PBEsol": 2.11, "rev-vdW-DF2": 2.04}], "agreement": {"margin": 0.04, "all methods": {"on_each_member's_sign": {"agree": 7, "disagree": 0}, "on_each_pair's_order": {"agree": 20, "disagree": 0, "too_close_to_tell": 1}}, "PBEsol against r²SCAN+rVV10": {"on_each_member's_sign": {"agree": 7, "disagree": 0}, "on_each_pair's_order": {"agree": 21, "disagree": 0}, "mean_difference": -0.02, "mean_absolute_difference_as_percent_of_the_mean_size": 4.6, "mean_absolute_difference_in_changes_between_members_as_percent_of_their_mean_size": 19.4}, "rev-vdW-DF2 against r²SCAN+rVV10": {"on_each_member's_sign": {"agree": 7, "disagree": 0}, "on_each_pair's_order": {"agree": 20, "disagree": 0, "too_close_to_tell": 1}, "mean_difference": -0.0786, "mean_absolute_difference_as_percent_of_the_mean_size": 6.0, "mean_absolute_difference_in_changes_between_members_as_percent_of_their_mean_size": 19.3}}}]}